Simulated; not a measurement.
{"property": "binding of a point defect to a dislocation", "host": "W", "host_structure": "bcc", "dislocation": "1/2⟨111⟩ screw dislocation", "burgers_vector": "1/2⟨111⟩, 2.73 Å long", "line": "⟨111⟩", "defect": "Cu in place of W", "series": ["Substitutes for W, and its vacancy, at the 1/2⟨111⟩ screw dislocation in W, by defect", "Cu in place of W at the dislocations of W, by dislocation", "Substitutional Cu at the 1/2⟨111⟩ screw dislocation in bcc elements, by host"], "definition": "The defect's energy in the perfect crystal less that at its best place found at the core, each over the same cell without it, so that a positive value means attraction. The defect is defined by the atoms added and removed, and may take any shape.", "cell": "A periodic cell of 693 atoms, 8.2 Å long along the line, has two straight dislocations of opposite sign. Each lies 24 Å from the nearest other, and the cell was strained to cancel its mean normal stresses across the line, which leaves shear stresses of up to 0.2 GPa. One dislocation takes the defect.", "method": "Plane-wave PAW DFT in our DFT code, at 0 K, with no vibrations or spin–orbit coupling. Every run has a cutoff of 330 eV (the middle of its fade, and below the program's default for many elements), with our DFT code's larger frozen core for W, and Gaussian smearing of 0.25 eV. PBEsol relaxed the structures, at its own lattice. The values in r²SCAN and RPBE are single points on those, scaled to each one's own volume. Each supercell's energy follows our DFT code's search for lower electronic states, magnetic ones included. The reference is a perfect supercell of 216 atoms with the same length along the line. Forces are under 0.02 eV/Å, with the atoms over 11 Å across the line from the defect held, on a 1×1×2 k-mesh that is shifted by a quarter step. Half-shifted meshes of 2×2×8 and 3×3×8 in the two cells, run from the same moments with no new search, change PBEsol's binding by -0.03 eV, which is added to each method's value. They also decide between places within 0.08 eV.", "search": "At the core the learned potential PET-MAD made 22 relaxations, from unlike sites and from random leaps. DFT relaxed 5 structures: the lowest of those and some sites picked for their strain or bonding. The perfect crystal was searched likewise, with 1 in DFT.", "known_errors": "This kind of calculation narrowly missed its check against measurements. r²SCAN gave 9 of 13 bindings within a factor of 1.5 (median error 18%), while H in Al, N in Fe, O in Ta and Ag in Al were 36 to 70% too weak. Differences between like cases had 13 of 16 signs right, but a median error of 53%, where 50% was allowed. That covers only the hosts Al, Fe, Ni, Cu, Ag, Ta and W. In a test with embedded-atom potentials, this cell bound a vacancy 0% more strongly in W and 6% more strongly in Fe than a cell over twice as wide. In 5 DFT repeats, a line at least half as long again changed the binding by 0.015 eV (3%) on average. In 11 random cases, a search twice as wide and from another seed changed none by over 0.03 eV (3%). On nine bindings in Al, Cu, Mo and W, eight of them in smaller cells, r²SCAN in VASP differed by 0.012 eV (2%) on average, and by at most 0.035 eV (9%). On 27 in Al, Nb and Ta it differed by 0.029 eV (4%) on average, and most for Fe, whose moments differed too: by 0.12 eV (14%) in Ta, and by 0.23 eV in Nb, where our DFT code found no binding. In 58 tests of r²SCAN, PBEsol and RPBE on small cells, these settings gave forces within 0.5% of those at 600 eV with the default cores.", "binding_energy_eV": {"PBEsol": 0.93, "r²SCAN": 0.94, "RPBE": 0.85}, "agreement": "All find attraction. They span 0.09 eV, or 10% of their mean size.", "by_place": {"about": "PBEsol's binding at each unlike place that it relaxed, on the relaxations' mesh, plus the finer meshes' change of the best place's binding. So the other rows can be 0.1 eV off.", "columns": ["x from the core's middle (Å)", "y", "the clean site's volume (% over the crystal's)", "nearest atoms", "binding (eV)"], "rows": [[-0.1, 1.5, 3.4, "11 W at 2.63–3.08 Å", 0.93], [2.7, 1.5, 1.4, "12 W at 2.62–3.12 Å", 0.74], [-14.2, -9.7, 0.1, "14 W at 2.73–3.15 Å", 0.03], [-12.9, -12.0, 0.1, "14 W at 2.73–3.13 Å", 0.03, "between the dislocations"]]}, "structures_in_PBEsol": {"about": "Of the main states. Atoms are given in Å from the guest, with z along the line, and at the core y normal to {110}. The crystal's nearest neighbours are 2.73 Å apart. A Löwdin charge depends on its basis, and suits only a comparison of the two places.", "clean_core": {"atoms_unlike_the_crystal's_by_common_neighbour_analysis_in_2.73_ang_of_line": {"other": 3}}, "at_the_core": {"ang_from_the_core's_middle": 1.5, "clean_site's_Voronoi_volume_percent_over_the_crystal's": 3.4, "nearest_atoms": "11 W at 2.63–3.08 Å", "ang_off_its_site": 0.29, "host_atoms_that_moved_over_0.3_bonds": 0, "Lowdin_charge_e": 0.63, "moment_added_to_the_cell_muB": 0.0, "atoms": ["Cu 0.00 0.00 0.00", "W -2.55 -0.07 -0.63", "W -1.28 2.15 0.90", "W 2.66 -0.09 0.02", "W 0.00 -0.05 2.70", "W 0.05 -0.10 -2.71", "W 1.36 -2.31 0.54", "W -1.20 -2.28 -1.12", "W 1.33 2.10 1.38", "W 1.37 2.12 -1.34", "W -1.23 2.14 -1.82", "W -1.23 -2.32 1.60", "W -2.58 -0.08 2.09", "W 1.42 -2.40 -2.22", "W 2.73 -0.11 -2.69", "W 2.71 -0.10 2.78"]}, "in_the_perfect_crystal": {"nearest_atoms": "14 W at 2.73–3.12 Å", "ang_off_its_site": 0.01, "host_atoms_that_moved_over_0.3_bonds": 0, "Lowdin_charge_e": 0.65, "moment_added_to_the_cell_muB": 0.0, "atoms": ["Cu 0.00 0.00 0.00", "W -1.29 -2.23 0.91", "W 1.29 -2.23 -0.91", "W -2.58 0.00 -0.91", "W 2.58 0.01 0.91", "W 1.29 2.24 -0.91", "W 0.00 0.01 -2.74", "W -1.29 2.24 0.91", "W 0.00 0.01 2.74", "W 1.27 -2.20 1.80", "W -1.27 -2.20 -1.80", "W 2.54 0.00 -1.80", "W -1.27 2.21 -1.80", "W -2.54 0.01 1.80", "W 1.27 2.21 1.80"]}}, "run_times": ["PBEsol relaxation of the host alone in the dipole's cell, with a search for lower electronic states, in our DFT code (693 atoms): 180 s on one H200.", "a search of a defect's sites and shapes, with the learned potential PET-MAD, 2 runs (216 to 693 atoms): 88 to 119 s each on 16 vCPUs (AMD EPYC).", "PBEsol relaxation of the defect in the dipole's cell, with a search for lower electronic states, in our DFT code, 3 runs (693 atoms): 171 to 183 s each on one H200.", "PBEsol relaxation of the defect in the dipole's cell, with a search for lower electronic states, in our DFT code, 2 runs (693 atoms): 161 to 193 s each on one H100.", "PBEsol single point of the host alone in the dipole's cell, on a finer mesh, in our DFT code (693 atoms): 131 s on one H100.", "PBEsol single point of the defect in the dipole's cell, on a finer mesh, in our DFT code (693 atoms): 145 s on one H100.", "r²SCAN single point of the defect in the dipole's cell, with a search for lower electronic states, in our DFT code (693 atoms): 264 s on one H200.", "r²SCAN single point of the host alone in the dipole's cell, with a search for lower electronic states, in our DFT code (693 atoms): 254 s on one H200.", "RPBE single point of the defect in the dipole's cell, with a search for lower electronic states, in our DFT code (693 atoms): 146 s on one H100.", "RPBE single point of the host alone in the dipole's cell, with a search for lower electronic states, in our DFT code (693 atoms): 140 s on one H200.", "PBEsol relaxation of the host alone in the perfect supercell, with a search for lower electronic states, in our DFT code (216 atoms): 1,036 s on 8 vCPUs (AMD EPYC).", "PBEsol relaxation of the defect in the perfect supercell, with a search for lower electronic states, in our DFT code (216 atoms): 1,141 s on 8 vCPUs (AMD EPYC).", "PBEsol single point of the host alone in the perfect supercell, on a finer mesh, in our DFT code (216 atoms): 25 s on one H200.", "PBEsol single point of the defect in the perfect supercell, on a finer mesh, in our DFT code (216 atoms): 26 s on one H200.", "r²SCAN single point of the defect in the perfect supercell, with a search for lower electronic states, in our DFT code (216 atoms): 1,892 s on 8 vCPUs (AMD EPYC).", "r²SCAN single point of the host alone in the perfect supercell, with a search for lower electronic states, in our DFT code (216 atoms): 1,299 s on 8 vCPUs (AMD EPYC).", "RPBE single point of the defect in the perfect supercell, with a search for lower electronic states, in our DFT code (216 atoms): 858 s on 8 vCPUs (AMD EPYC).", "RPBE single point of the host alone in the perfect supercell, with a search for lower electronic states, in our DFT code (216 atoms): 767 s on 8 vCPUs (AMD EPYC)."]}